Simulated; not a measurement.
{"material": "R-3m Ba₃V₂O₈(01-12) on Pmc2₁ AlInN₂(100) [wurtzite (11-20)]", "family": "junctions of semiconductors and insulators", "design": {"substrate": "AlInN2", "film": "Ba3V2O8", "fit": 1}, "method": "One abrupt interface between two stoichiometric slabs in vacuum, at 0 K, with the film strained to the substrate. Indices are on the axes of each space group's standard setting. Each crystal was relaxed beforehand in r²SCAN+rVV10 in VASP. The learned potential PET-MAD ranked its faces and endings, and with D3 chose the arrangement, and but for magnetic metals and some other magnets set the film's thinning and inner displacements and each slab's far face, which DFT holds as they are. r²SCAN+rVV10 in our DFT code (PAW, 480 eV, dipole correction) relaxed up to 6 Å on each side of the interface, and the same atoms of each slab alone, for up to three pairs of endings. The values are those of the pair with the highest work of separation less the cost of its two cuts, which is the potential's less what the bare slabs gain in DFT. Band edges are those of the unstrained bulk crystals in HSE06, plus any spin–orbit shift from r²SCAN in VASP, lined up by the atoms' potentials in each slab's middle, and followed to the interface along any field there.", "check_against_measurements": {"summary": "The valence offsets were compared with published measurements on 103 pairs, whatever face was measured, and the conduction offsets on 40, many of them derived from measured gaps. They were 0.91 and 0.93 eV off (root mean square). Half of the valence offsets were within 0.38 eV, but 19 missed by over 1 eV, and the worst by 3.9 eV. Sorted afterwards, those with a face that is said to be made neutral by a partly filled plane, or with a warning of a field, did no better than predicting no change, and those with a gap of over 6 eV were about 1.2 eV off. The work and the dipole are unchecked. About a fifth of the library was added after this comparison: most of its magnets, ordered alloys and semimetals, every crystal of over 24 atoms, and those with Pr, Nd or a noble gas.", "properties": {"valence offset": {"bar": "missed, with a mean error in a change of 0.92 eV, against a bar of 0.35 and 1.76 for predicting no change", "least_change_taken_as_resolved": "0.95 eV"}, "conduction offset": {"bar": "missed, with a mean error in a change of 0.70 eV, against a bar of 0.35 and 1.42 for predicting no change", "least_change_taken_as_resolved": "0.95 eV"}}}, "known_limit": "Our DFT code often warns that a k-mesh, which is shifted off Γ, lacks the crystal's symmetry. For 107 bulk crystals with that warning, the HSE06 gaps were within 0.1 eV of VASP's. Its effect on the slabs is untested.", "warnings": ["Under this face, AlInN₂'s ordered cell has planes with unlike shares of In and Al, where a random alloy's are alike. So its bare levels and the values belong to this ordering and ending, and needn't be the alloy's.", "AlInN₂ is a small ordered cell, which stands for a crystal whose mixed atoms are usually disordered. Its gap and band edges may differ from a random one's by a few tenths of an eV.", "Nothing tests how far the two crystals would react in time, or whether this interface could be grown. Other faces, endings or oxygen contents can give very different values."], "caution": "Some of these results are doubtful; see the notes after them.", "substrate": {"formula": "AlInN2", "space_group": "Pmc2_1", "lattice_lengths_A": [3.288, 5.762, 5.368], "face": "(100)", "cells_in_the_ending": 1, "outer_planes_before_relaxing": "Al₂N₂, In₂N₂ at 1.6 Å", "on_the_relaxed_bare_face": "each element's outermost atom lies at a depth of 0.0 Å for N, 0.3 Å for Al and 1.6 Å for In", "hse06_gap_eV": 2.51, "r2scan_rvv10_gap_without_spin_orbit_coupling_eV": 1.75, "spin_orbit_coupling_included": true, "bare_ionisation_energy_eV": 6.79, "bare_electron_affinity_eV": 4.28}, "film": {"formula": "Ba3V2O8", "space_group": "R-3m", "lattice_lengths_A": [5.751, 5.751, 21.286], "face": "(01-12)", "cells_in_the_ending": 1, "outer_planes_before_relaxing": "BaO, O at 0.5 Å, V at 1.2 Å, BaO₄ at 2.1 Å", "on_the_relaxed_bare_face": "each element's outermost atom lies at a depth of 0.0 Å for O, 0.6 Å for Ba and 1.2 Å for V", "note": "The lattice lengths are the unstrained crystal's, and the bare levels the strained film's.", "hse06_gap_eV": 5.34, "r2scan_rvv10_gap_without_spin_orbit_coupling_eV": 4.16, "spin_orbit_coupling_included": true, "bare_ionisation_energy_eV": 6.87, "bare_electron_affinity_eV": 1.53}, "fit": "2 cells of Ba₃V₂O₈(01-12) on 3 of AlInN₂(100), with [2-1-10] along [010], in 92.8 Å² and 248 atoms; the film is strained by +2.8% and +0.2% in the plane and −1.0% along its normal", "values": {"valence_offset_eV": -2.28, "conduction_offset_eV": 0.55, "work_of_separation_J_per_m2": 1.13, "shortest_distance_across_A": 1.89, "interface_dipole_eV": -2.2, "alignment": "straddling (type I), with the lower conduction edge in AlInN₂ and the higher valence edge in AlInN₂"}, "standard_errors": {}, "definitions": {"valence_offset_eV": "The film's valence edge less the substrate's.", "conduction_offset_eV": "The film's conduction edge less the substrate's.", "work_of_separation_J_per_m2": "The energy to part the interface into two relaxed slabs, with the film still strained.", "shortest_distance_across_A": "The shortest distance between an atom of the substrate and one of the film.", "interface_dipole_eV": "How far joining raises the film's levels against the substrate's, from where a common vacuum level puts them."}, "search": ["the learned potential PET-MAD, with D3's dispersion, relaxed 32 placings of 2 pairs of endings, and has a work of separation of 1.20 J/m² for this one", "AlInN₂ ends, before relaxing and in one cell of its face, in Al₂N₂, In₂N₂ at 1.6 Å", "Ba₃V₂O₈ ends, before relaxing and in one cell of its face, in BaO, O at 0.5 Å, V at 1.2 Å, BaO₄ at 2.1 Å", "AlInN₂'s indices are on its ordered cell's axes, and its (100) is the (11-20) face of its parent wurtzite"], "other_endings": ["in the same DFT with AlInN₂ ending in In₂N₂, Al₂N₂ at 1.6 Å, which ranks 0.25 J/m² behind: valence offset −2.23 eV, conduction offset +0.60 eV, dipole −1.08 eV and work of separation 0.88 J/m², with a bare ionisation energy of 5.72 eV for AlInN₂ and O–In nearest across (its joined cell's furthest atom, of O, moved 0.91 Å)"], "bonding": "shortest distance across 1.89 Å (O–Al, the film's atom first); contacts within 1.17 times their covalent radii and 0.7 Å of both atoms' shortest: O–Al 4.3 per nm² at 1.89 Å, Ba–N 6.5 per nm² at 2.67–3.19 Å, Ba–Al 2.2 per nm² at 3.09 Å", "structure": {"cell_A": [[0.0, 5.762, 0.0], [-16.105, 0.0, 0.0], [0.0, 0.0, 50.4]], "symbols": "In In N N Al Al N N In In N N Al Al N N In In N N Al Al N N In In N N Al Al N N In In N N Al Al N N In In N N Al Al N N In In N N Al Al N N In In N N Al Al N N In In N N Al Al N N In In N N Al Al N N In In N N Al Al N N In In N N Al Al N N In In N N Al Al N N In In N N Al Al N N In In N N Al Al N N In In N N Al Al N N In In N N Al Al N N In In N N Al Al N N O Ba O V O O Ba O O V O Ba O O Ba O V O O Ba O O V O Ba O O Ba O V O O Ba O O V O Ba O O Ba O V O O Ba O O V O Ba O O Ba O V O O Ba O O V O Ba O O Ba O V O O Ba O O V O Ba O O Ba O V O O Ba O O V O Ba O O Ba O V O O Ba O O V O Ba O", "substrate_atoms": 144, "positions_from_the_learned_potential_A": [[-10.67, 4.85, 6.62], [-7.98, 0.91, 6.62], [-8.61, 4.69, 6.59], [-5.93, 1.07, 6.58], [-8.06, 3.81, 8.14], [-10.75, 1.95, 8.14], [-6.18, 3.65, 8.13], [-8.87, 2.11, 8.13], [-10.75, 4.75, 9.81], [-8.06, 1.01, 9.81], [-8.56, 4.67, 9.81], [-5.88, 1.1, 9.81], [-8.04, 3.81, 11.44], [-10.73, 1.96, 11.44], [-6.16, 3.65, 11.44], [-8.85, 2.11, 11.44], [-10.73, 4.75, 13.09], [-8.05, 1.01, 13.09], [-8.55, 4.67, 13.09], [-5.87, 1.09, 13.09], [-8.04, 3.81, 14.73], [-10.73, 1.96, 14.73], [-6.16, 3.65, 14.73], [-8.85, 2.11, 14.73], [-10.73, 4.75, 16.38], [-8.05, 1.01, 16.38], [-8.55, 4.67, 16.38], [-5.87, 1.09, 16.38], [-8.04, 3.81, 18.02], [-10.73, 1.96, 18.02], [-6.16, 3.65, 18.02], [-8.85, 2.11, 18.02], [-10.73, 4.75, 19.66], [-8.05, 1.01, 19.66], [-8.55, 4.67, 19.66], [-5.87, 1.09, 19.66], [-8.03, 3.83, 21.28], [-10.71, 1.98, 21.23], [-6.14, 3.67, 21.33], [-8.84, 2.12, 21.31], [-10.74, 4.81, 23.02], [-8.05, 1.09, 23.06], [-8.56, 4.77, 22.85], [-5.89, 1.08, 22.94], [-7.96, 3.9, 24.43], [-10.68, 2.22, 24.09], [-6.18, 3.64, 24.69], [-8.95, 2.31, 24.59], [-5.3, 4.85, 6.62], [-2.61, 0.91, 6.62], [-3.24, 4.69, 6.59], [-0.56, 1.07, 6.58], [-2.69, 3.81, 8.14], [-5.38, 1.95, 8.14], [-0.81, 3.65, 8.13], [-3.5, 2.11, 8.13], [-5.38, 4.75, 9.81], [-2.69, 1.01, 9.81], [-3.19, 4.67, 9.81], [-0.51, 1.1, 9.81], [-2.67, 3.81, 11.44], [-5.36, 1.96, 11.44], [-0.8, 3.65, 11.44], [-3.48, 2.11, 11.44], [-5.36, 4.75, 13.09], [-2.68, 1.01, 13.09], [-3.18, 4.67, 13.09], [-0.5, 1.09, 13.09], [-2.67, 3.81, 14.73], [-5.36, 1.96, 14.73], [-0.8, 3.65, 14.73], [-3.48, 2.11, 14.73], [-5.36, 4.75, 16.38], [-2.68, 1.01, 16.38], [-3.18, 4.67, 16.38], [-0.5, 1.09, 16.38], [-2.67, 3.81, 18.02], [-5.36, 1.96, 18.02], [-0.8, 3.65, 18.02], [-3.48, 2.11, 18.02], [-5.36, 4.75, 19.66], [-2.68, 1.01, 19.66], [-3.18, 4.67, 19.66], [-0.5, 1.09, 19.66], [-2.66, 3.78, 21.23], [-5.36, 1.96, 21.32], [-0.78, 3.64, 21.31], [-3.46, 2.08, 21.34], [-5.42, 4.74, 23.07], [-2.68, 0.95, 23.02], [-3.24, 4.68, 22.83], [-0.51, 0.99, 22.85], [-2.63, 3.54, 24.09], [-5.4, 1.99, 24.55], [-0.9, 3.45, 24.59], [-3.55, 2.1, 24.65], [-16.03, 4.85, 6.62], [-13.35, 0.91, 6.62], [-13.98, 4.69, 6.59], [-11.29, 1.07, 6.58], [-13.43, 3.81, 8.14], [-0.01, 1.95, 8.14], [-11.55, 3.65, 8.13], [-14.24, 2.11, 8.13], [-0.01, 4.75, 9.81], [-13.43, 1.01, 9.81], [-13.93, 4.67, 9.81], [-11.25, 1.1, 9.81], [-13.41, 3.81, 11.44], [-16.09, 1.96, 11.44], [-11.53, 3.65, 11.44], [-14.22, 2.11, 11.44], [-16.1, 4.75, 13.09], [-13.42, 1.01, 13.09], [-13.92, 4.67, 13.09], [-11.24, 1.09, 13.09], [-13.41, 3.81, 14.73], [-16.09, 1.96, 14.73], [-11.53, 3.65, 14.73], [-14.22, 2.11, 14.73], [-16.1, 4.75, 16.38], [-13.42, 1.01, 16.38], [-13.92, 4.67, 16.38], [-11.24, 1.09, 16.38], [-13.41, 3.81, 18.02], [-16.09, 1.96, 18.02], [-11.53, 3.65, 18.02], [-14.22, 2.11, 18.02], [-16.1, 4.75, 19.66], [-13.42, 1.01, 19.66], [-13.92, 4.67, 19.66], [-11.24, 1.09, 19.66], [-13.41, 3.81, 21.32], [-16.08, 1.93, 21.29], [-11.52, 3.68, 21.34], [-14.2, 2.09, 21.33], [-0.0, 4.67, 23.06], [-13.47, 1.02, 23.07], [-13.94, 4.68, 22.95], [-11.29, 1.08, 22.82], [-13.46, 3.77, 24.55], [-16.02, 1.86, 24.43], [-11.61, 3.66, 24.65], [-14.23, 2.12, 24.69], [-4.02, 2.53, 43.82], [-3.28, 5.75, 43.23], [-14.75, 2.29, 43.06], [-5.16, 2.71, 42.57], [-1.57, 4.36, 41.74], [-1.65, 1.45, 41.72], [-15.35, 0.16, 41.51], [-4.78, 1.48, 41.38], [-5.05, 4.31, 41.85], [-1.4, 2.9, 40.85], [-15.96, 2.82, 40.11], [-3.16, 0.02, 39.72], [-2.59, 2.95, 39.61], [-14.08, 5.75, 39.18], [-5.45, 2.91, 39.05], [-0.74, 5.76, 38.71], [-15.31, 5.76, 37.98], [-3.76, 1.42, 37.31], [-3.7, 4.41, 37.33], [-1.38, 2.88, 37.15], [-15.12, 4.36, 36.98], [-15.16, 1.37, 36.97], [-3.55, 0.02, 36.32], [-2.02, 5.76, 35.58], [-5.36, 2.88, 35.31], [-4.78, 0.05, 35.12], [-0.15, 2.84, 34.71], [-15.68, 0.02, 34.53], [-2.91, 2.92, 34.26], [-1.38, 2.87, 33.51], [-13.98, 4.3, 32.84], [-13.92, 1.53, 32.87], [-3.55, 0.0, 32.68], [-1.19, 1.48, 32.52], [-1.22, 4.25, 32.5], [-13.78, 2.91, 31.85], [-4.11, 2.85, 31.31], [-15.48, 0.01, 30.8], [-14.95, 2.92, 30.55], [-2.14, 0.02, 30.16], [-1.82, 2.93, 30.22], [-4.91, 5.43, 30.19], [-3.57, 5.71, 29.19], [-15.32, 0.58, 28.06], [-0.19, 3.97, 27.62], [-13.77, 2.63, 27.96], [-3.38, 4.41, 28.1], [-3.72, 1.49, 28.48], [-15.62, 5.28, 26.77], [-14.15, 4.69, 26.03], [-1.98, 2.23, 26.83], [-0.43, 0.53, 25.65], [-12.08, 2.53, 43.82], [-11.33, 5.75, 43.23], [-6.7, 2.29, 43.06], [-13.21, 2.71, 42.57], [-9.62, 4.36, 41.74], [-9.71, 1.45, 41.72], [-7.3, 0.16, 41.51], [-12.83, 1.48, 41.38], [-13.1, 4.31, 41.85], [-9.45, 2.9, 40.85], [-7.91, 2.82, 40.11], [-11.21, 0.02, 39.72], [-10.64, 2.95, 39.61], [-6.03, 5.75, 39.18], [-13.5, 2.91, 39.05], [-8.79, 5.76, 38.71], [-7.26, 5.76, 37.98], [-11.81, 1.42, 37.31], [-11.75, 4.41, 37.33], [-9.44, 2.88, 37.15], [-7.07, 4.36, 36.98], [-7.1, 1.37, 36.97], [-11.61, 0.02, 36.32], [-10.07, 5.76, 35.58], [-13.41, 2.88, 35.31], [-12.83, 0.05, 35.12], [-8.21, 2.84, 34.71], [-7.62, 0.02, 34.53], [-10.96, 2.92, 34.26], [-9.43, 2.87, 33.51], [-5.93, 4.3, 32.84], [-5.87, 1.53, 32.87], [-11.61, 0.0, 32.68], [-9.24, 1.48, 32.52], [-9.27, 4.25, 32.5], [-5.72, 2.91, 31.85], [-12.17, 3.01, 31.31], [-7.42, 0.01, 30.8], [-6.89, 2.85, 30.55], [-10.19, 0.02, 30.16], [-9.87, 2.85, 30.22], [-12.96, 0.39, 30.18], [-11.62, 0.08, 29.19], [-8.25, 1.81, 27.61], [-7.25, 5.21, 28.07], [-5.72, 3.14, 27.94], [-11.78, 4.29, 28.5], [-11.42, 1.36, 28.08], [-7.57, 0.5, 26.77], [-6.1, 1.08, 26.03], [-10.05, 3.54, 26.83], [-8.48, 5.22, 25.66]], "relaxed_positions_A": [[-10.67, 4.85, 6.62], [-7.98, 0.91, 6.62], [-8.61, 4.69, 6.59], [-5.93, 1.07, 6.58], [-8.06, 3.81, 8.14], [-10.75, 1.95, 8.14], [-6.18, 3.65, 8.13], [-8.87, 2.11, 8.13], [-10.75, 4.75, 9.81], [-8.06, 1.01, 9.81], [-8.56, 4.67, 9.81], [-5.88, 1.1, 9.81], [-8.04, 3.81, 11.44], [-10.73, 1.96, 11.44], [-6.16, 3.65, 11.44], [-8.85, 2.11, 11.44], [-10.73, 4.75, 13.09], [-8.05, 1.01, 13.09], [-8.55, 4.67, 13.09], [-5.87, 1.09, 13.09], [-8.04, 3.81, 14.73], [-10.73, 1.96, 14.73], [-6.16, 3.65, 14.73], [-8.85, 2.11, 14.73], [-10.73, 4.75, 16.38], [-8.05, 1.01, 16.38], [-8.55, 4.67, 16.38], [-5.87, 1.09, 16.38], [-8.04, 3.81, 18.02], [-10.73, 1.96, 18.02], [-6.16, 3.65, 18.02], [-8.85, 2.11, 18.02], [-10.73, 4.75, 19.66], [-8.05, 1.01, 19.66], [-8.55, 4.67, 19.66], [-5.87, 1.09, 19.66], [-8.03, 3.82, 21.28], [-10.72, 1.98, 21.24], [-6.15, 3.67, 21.34], [-8.84, 2.12, 21.32], [-10.74, 4.81, 23.03], [-8.06, 1.09, 23.06], [-8.56, 4.76, 22.85], [-5.89, 1.08, 22.95], [-7.97, 3.9, 24.43], [-10.69, 2.21, 24.12], [-6.19, 3.64, 24.73], [-8.96, 2.32, 24.61], [-5.3, 4.85, 6.62], [-2.61, 0.91, 6.62], [-3.24, 4.69, 6.59], [-0.56, 1.07, 6.58], [-2.69, 3.81, 8.14], [-5.38, 1.95, 8.14], [-0.81, 3.65, 8.13], [-3.5, 2.11, 8.13], [-5.38, 4.75, 9.81], [-2.69, 1.01, 9.81], [-3.19, 4.67, 9.81], [-0.51, 1.1, 9.81], [-2.67, 3.81, 11.44], [-5.36, 1.96, 11.44], [-0.8, 3.65, 11.44], [-3.48, 2.11, 11.44], [-5.36, 4.75, 13.09], [-2.68, 1.01, 13.09], [-3.18, 4.67, 13.09], [-0.5, 1.09, 13.09], [-2.67, 3.81, 14.73], [-5.36, 1.96, 14.73], [-0.8, 3.65, 14.73], [-3.48, 2.11, 14.73], [-5.36, 4.75, 16.38], [-2.68, 1.01, 16.38], [-3.18, 4.67, 16.38], [-0.5, 1.09, 16.38], [-2.67, 3.81, 18.02], [-5.36, 1.96, 18.02], [-0.8, 3.65, 18.02], [-3.48, 2.11, 18.02], [-5.36, 4.75, 19.66], [-2.68, 1.01, 19.66], [-3.18, 4.67, 19.66], [-0.5, 1.09, 19.66], [-2.67, 3.78, 21.24], [-5.36, 1.95, 21.32], [-0.79, 3.64, 21.32], [-3.46, 2.08, 21.35], [-5.43, 4.74, 23.08], [-2.68, 0.95, 23.03], [-3.24, 4.68, 22.84], [-0.5, 1.0, 22.85], [-2.63, 3.55, 24.12], [-5.41, 1.99, 24.55], [-0.9, 3.45, 24.61], [-3.56, 2.1, 24.68], [-16.03, 4.85, 6.62], [-13.35, 0.91, 6.62], [-13.98, 4.69, 6.59], [-11.29, 1.07, 6.58], [-13.43, 3.81, 8.14], [-0.01, 1.95, 8.14], [-11.55, 3.65, 8.13], [-14.24, 2.11, 8.13], [-0.01, 4.75, 9.81], [-13.43, 1.01, 9.81], [-13.93, 4.67, 9.81], [-11.25, 1.1, 9.81], [-13.41, 3.81, 11.44], [-16.09, 1.96, 11.44], [-11.53, 3.65, 11.44], [-14.22, 2.11, 11.44], [-16.1, 4.75, 13.09], [-13.42, 1.01, 13.09], [-13.92, 4.67, 13.09], [-11.24, 1.09, 13.09], [-13.41, 3.81, 14.73], [-16.09, 1.96, 14.73], [-11.53, 3.65, 14.73], [-14.22, 2.11, 14.73], [-16.1, 4.75, 16.38], [-13.42, 1.01, 16.38], [-13.92, 4.67, 16.38], [-11.24, 1.09, 16.38], [-13.41, 3.81, 18.02], [-16.09, 1.96, 18.02], [-11.53, 3.65, 18.02], [-14.22, 2.11, 18.02], [-16.1, 4.75, 19.66], [-13.42, 1.01, 19.66], [-13.92, 4.67, 19.66], [-11.24, 1.09, 19.66], [-13.41, 3.81, 21.32], [-16.08, 1.94, 21.28], [-11.52, 3.68, 21.35], [-14.2, 2.1, 21.34], [-0.01, 4.67, 23.06], [-13.48, 1.02, 23.08], [-13.94, 4.68, 22.95], [-11.3, 1.08, 22.84], [-13.46, 3.77, 24.55], [-16.02, 1.86, 24.43], [-11.61, 3.66, 24.68], [-14.24, 2.12, 24.73], [-4.01, 2.52, 43.8], [-3.26, 5.75, 43.22], [-14.74, 2.29, 43.04], [-5.14, 2.7, 42.56], [-1.56, 4.36, 41.72], [-1.64, 1.44, 41.7], [-15.34, 0.16, 41.5], [-4.76, 1.48, 41.36], [-5.03, 4.31, 41.83], [-1.38, 2.9, 40.83], [-15.94, 2.81, 40.09], [-3.15, 0.01, 39.7], [-2.57, 2.95, 39.59], [-14.07, 5.74, 39.16], [-5.43, 2.9, 39.04], [-0.73, 5.75, 38.69], [-15.3, 5.75, 37.96], [-3.74, 1.42, 37.3], [-3.69, 4.41, 37.32], [-1.37, 2.88, 37.13], [-15.11, 4.36, 36.97], [-15.14, 1.37, 36.95], [-3.54, 0.02, 36.3], [-2.0, 5.75, 35.56], [-5.34, 2.88, 35.29], [-4.76, 0.05, 35.1], [-0.14, 2.83, 34.69], [-15.66, 0.02, 34.51], [-2.9, 2.92, 34.24], [-1.36, 2.87, 33.49], [-13.97, 4.3, 32.83], [-13.91, 1.53, 32.85], [-3.54, -0.0, 32.66], [-1.17, 1.48, 32.5], [-1.21, 4.25, 32.48], [-13.76, 2.9, 31.84], [-4.09, 2.85, 31.32], [-15.46, 0.01, 30.76], [-14.93, 2.91, 30.54], [-2.13, 0.03, 30.15], [-1.81, 2.94, 30.19], [-4.89, 5.43, 30.2], [-3.56, 5.72, 29.19], [-15.33, 0.58, 28.06], [-0.18, 3.96, 27.63], [-13.76, 2.61, 27.85], [-3.36, 4.43, 28.09], [-3.74, 1.5, 28.48], [-15.63, 5.28, 26.77], [-14.16, 4.7, 26.04], [-1.97, 2.22, 26.83], [-0.45, 0.52, 25.65], [-12.06, 2.52, 43.8], [-11.31, 5.75, 43.22], [-6.69, 2.29, 43.04], [-13.19, 2.7, 42.56], [-9.61, 4.36, 41.72], [-9.69, 1.44, 41.7], [-7.28, 0.16, 41.5], [-12.81, 1.48, 41.36], [-13.09, 4.31, 41.83], [-9.43, 2.9, 40.83], [-7.89, 2.81, 40.09], [-11.2, 0.01, 39.7], [-10.63, 2.95, 39.59], [-6.01, 5.74, 39.16], [-13.49, 2.9, 39.04], [-8.78, 5.75, 38.69], [-7.25, 5.75, 37.96], [-11.8, 1.42, 37.3], [-11.74, 4.41, 37.32], [-9.42, 2.88, 37.13], [-7.05, 4.36, 36.97], [-7.09, 1.37, 36.95], [-11.59, 0.02, 36.3], [-10.06, 5.75, 35.56], [-13.4, 2.88, 35.29], [-12.81, 0.05, 35.1], [-8.19, 2.83, 34.69], [-7.61, 0.02, 34.51], [-10.95, 2.92, 34.24], [-9.42, 2.87, 33.49], [-5.91, 4.3, 32.83], [-5.86, 1.53, 32.85], [-11.59, -0.0, 32.66], [-9.22, 1.48, 32.5], [-9.26, 4.25, 32.48], [-5.71, 2.9, 31.84], [-12.15, 3.01, 31.31], [-7.41, 0.02, 30.76], [-6.88, 2.85, 30.54], [-10.18, -0.01, 30.15], [-9.87, 2.83, 30.19], [-12.93, 0.38, 30.2], [-11.61, 0.06, 29.19], [-8.24, 1.81, 27.63], [-7.28, 5.19, 28.07], [-5.71, 3.17, 27.83], [-11.8, 4.28, 28.49], [-11.41, 1.35, 28.08], [-7.58, 0.49, 26.77], [-6.11, 1.06, 26.04], [-10.03, 3.55, 26.83], [-8.5, 5.24, 25.66]], "largest_force_eV_per_A": 0.01}, "notes_on_the_results": {"warnings": ["The joined cell has rearranged, moving an atom of O in Ba₃V₂O₈ by 1.2 Å, and another search could end elsewhere."]}, "run_times": ["structure search with the learned potential PET-MAD and D3 (248 atoms): 552 s on 16 vCPUs (Intel Xeon).", "r²SCAN+rVV10 potentials and edges of a bulk crystal in our DFT code, 2 runs (8 to 13 atoms): 5 to 6 s each on 16 vCPUs (AMD EPYC).", "HSE06 band edges of a bulk crystal in our DFT code, 2 runs (8 to 13 atoms): 9 to 21 s each on 16 vCPUs (AMD EPYC).", "r²SCAN+rVV10 relaxation of a slab in our DFT code, 5 runs (104 to 248 atoms): 83 to 1,604 s each on 16 vCPUs (AMD EPYC).", "r²SCAN+rVV10 single point of a slab in our DFT code, 5 runs (104 to 248 atoms): 56 to 436 s each on 16 vCPUs (AMD EPYC)."]}